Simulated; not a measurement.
{"material": "amorphous Si₇₉Y₁₆La₅ oxynitride with 10% N", "family": "silicate, aluminate and oxynitride glasses", "design": {"Al": 0, "Mg": 0, "Sr": 0, "La": 5, "Y": 16, "Sc": 0, "Ta": 0, "Ti": 0, "nitrogen": 10}, "nominal_atomic_percent": {"Si": 28.17, "Y": 5.71, "La": 1.78, "O": 57.91, "N": 6.43}, "method": "One small cell of this glass, which a learned potential quenched from the melt. r²SCAN in the DFT code relaxed the atoms without spin, in a cell whose volume the potential had set, and HSE06 was run on the result. A gap lies between a cell's highest filled and lowest empty levels at Γ, so tail and defect states count. The formation energy is from the elements' crystals and O₂ and N₂ molecules, with no correction. The quench is many orders of magnitude faster than any real melt's, and the glass has no hydrogen or pores, so a deposited film may be denser or lighter. This composition may crystallise, unmix or lose nitrogen when it is really melted.", "check_against_measurements": "None of these values has been checked against measurements.", "atoms_in_the_cell": {"La": 2, "N": 5, "O": 47, "Si": 22, "Y": 5}, "shows_crystalline_order": false, "formation_energy_ev_per_atom": -2.888, "r2scan_gap_ev": 3.799, "hse06_gap_ev": 4.65, "relaxation": {"converged": true, "steps": 8, "energy_change_ev": -0.114, "largest_force_left_ev_per_angstrom": 0.033}, "structure_from_the_learned_potential": {"cubic_cell_side_angstrom": 10.479, "positions_angstrom": {"La": [[6.412, 7.663, 6.735], [10.051, 8.261, 8.669]], "N": [[2.969, 0.838, 2.634], [7.355, 8.826, 4.996], [1.467, 8.747, 7.13], [5.507, 3.79, 2.819], [9.124, 3.768, 4.591]], "O": [[3.291, 8.544, 2.657], [9.795, 2.205, 9.552], [3.029, 6.309, 1.253], [3.886, 2.016, 8.008], [8.574, 7.574, 1.315], [9.76, 1.111, 1.533], [1.563, 6.371, 7.954], [7.056, 1.207, 1.353], [2.635, 3.185, 2.179], [6.429, 5.223, 0.821], [1.282, 3.733, 8.391], [9.627, 7.659, 3.885], [8.282, 1.096, 3.729], [6.016, 10.085, 7.083], [9.843, 5.452, 2.446], [8.994, 7.698, 6.639], [8.013, 0.872, 8.235], [8.372, 3.273, 2.045], [7.257, 8.951, 9.051], [4.658, 10.046, 4.308], [10.277, 10.099, 9.838], [3.365, 10.264, 9.461], [7.465, 5.494, 3.331], [2.042, 9.811, 4.631], [9.634, 5.393, 8.469], [4.021, 2.026, 0.226], [5.795, 0.854, 9.431], [10.031, 9.76, 5.374], [5.291, 6.724, 2.58], [7.159, 6.309, 8.826], [2.399, 4.637, 5.877], [4.944, 5.013, 5.225], [0.686, 7.51, 1.763], [4.039, 2.54, 4.646], [4.787, 8.36, 0.237], [8.897, 2.706, 6.858], [0.883, 5.74, 10.283], [1.481, 2.406, 4.49], [3.83, 7.9, 8.333], [6.564, 2.958, 5.37], [1.498, 1.506, 0.29], [3.024, 6.145, 3.775], [7.62, 4.978, 6.721], [2.069, 8.136, 10.171], [7.68, 3.587, 8.966], [0.997, 0.916, 6.558], [3.565, 7.012, 6.14]], "Si": [[10.447, 1.04, 0.046], [4.189, 1.141, 9.279], [6.748, 10.375, 8.496], [2.559, 7.53, 7.339], [8.647, 2.316, 8.457], [8.014, 3.698, 5.796], [3.57, 8.683, 9.756], [1.648, 6.877, 0.658], [8.043, 5.096, 8.312], [3.674, 6.992, 2.578], [8.357, 1.595, 2.184], [2.728, 1.819, 1.247], [2.776, 2.3, 3.574], [0.789, 5.168, 8.752], [9.702, 7.092, 2.359], [3.405, 5.647, 5.244], [8.968, 8.446, 5.16], [5.3, 3.602, 4.457], [1.134, 9.869, 5.98], [6.12, 5.305, 2.427], [3.268, 9.895, 3.553], [8.762, 4.481, 3.135]], "Y": [[6.142, 2.984, 0.686], [6.716, 7.431, 0.241], [2.298, 2.735, 6.792], [10.036, 1.667, 4.984], [6.451, 0.271, 4.977]]}}, "structure_relaxed_by_dft": {"cubic_cell_side_angstrom": 10.479, "positions_angstrom": {"La": [[6.43, 7.659, 6.71], [10.04, 8.25, 8.653]], "N": [[2.967, 0.836, 2.636], [7.338, 8.773, 4.951], [1.442, 8.742, 7.112], [5.503, 3.817, 2.805], [9.148, 3.787, 4.592]], "O": [[3.248, 8.519, 2.709], [9.808, 2.187, 9.521], [3.017, 6.319, 1.268], [3.934, 2.004, 8.007], [8.539, 7.582, 1.363], [9.76, 1.139, 1.518], [1.591, 6.365, 7.953], [7.052, 1.254, 1.336], [2.638, 3.175, 2.158], [6.433, 5.271, 0.849], [1.37, 3.733, 8.461], [9.643, 7.666, 3.9], [8.288, 1.096, 3.702], [6.02, 10.081, 7.049], [9.847, 5.47, 2.453], [8.976, 7.7, 6.628], [8.017, 0.834, 8.251], [8.36, 3.295, 2.062], [7.266, 8.924, 9.009], [4.599, 10.053, 4.356], [10.267, 10.096, 9.841], [3.335, 10.265, 9.444], [7.467, 5.51, 3.355], [1.984, 9.855, 4.629], [9.685, 5.33, 8.438], [4.031, 2.011, 0.22], [5.793, 0.779, 9.434], [9.978, 9.786, 5.398], [5.27, 6.735, 2.631], [7.252, 6.302, 8.858], [2.437, 4.615, 5.931], [4.951, 5.023, 5.22], [0.656, 7.546, 1.75], [4.043, 2.561, 4.628], [4.775, 8.392, 0.234], [8.878, 2.659, 6.833], [0.873, 5.772, 10.283], [1.509, 2.417, 4.49], [3.814, 7.911, 8.336], [6.577, 2.968, 5.336], [1.51, 1.493, 0.271], [2.995, 6.092, 3.787], [7.639, 4.961, 6.733], [2.059, 8.145, 10.177], [7.706, 3.561, 8.962], [0.961, 0.923, 6.571], [3.542, 7.025, 6.121]], "Si": [[10.45, 1.033, 0.034], [4.208, 1.119, 9.273], [6.739, 10.346, 8.465], [2.555, 7.54, 7.331], [8.646, 2.28, 8.437], [8.027, 3.696, 5.784], [3.556, 8.687, 9.758], [1.642, 6.9, 0.671], [8.087, 5.075, 8.317], [3.653, 6.968, 2.61], [8.353, 1.622, 2.172], [2.734, 1.807, 1.241], [2.785, 2.311, 3.559], [0.832, 5.167, 8.759], [9.693, 7.107, 2.377], [3.405, 5.637, 5.27], [8.959, 8.445, 5.155], [5.304, 3.611, 4.449], [1.093, 9.88, 5.985], [6.124, 5.344, 2.449], [3.229, 9.891, 3.573], [8.763, 4.504, 3.137]], "Y": [[6.126, 3.027, 0.716], [6.724, 7.468, 0.228], [2.307, 2.706, 6.832], [10.062, 1.673, 4.924], [6.46, 0.231, 4.918]]}}, "run_times": ["a learned potential's quench at 7 K/ps in LAMMPS, 4 melts to a run, 4 runs (401 atoms): 2,496 to 4,057 s each on 4 vCPUs (AMD EPYC).", "a learned potential's quench of 6 small cells in LAMMPS (79 atoms): 241 s on 4 vCPUs (AMD EPYC).", "r²SCAN relaxation, 6 runs (79 to 81 atoms): 33 to 131 s each on 16 vCPUs (Intel Xeon).", "r²SCAN single point, 6 runs (79 to 81 atoms): 10 to 20 s each on 16 vCPUs (Intel Xeon).", "HSE06 single point, 6 runs (79 to 81 atoms): 23 to 44 s each on 16 vCPUs (Intel Xeon)."]}